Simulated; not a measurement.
{"series": "Sb clusters on bare TiN(111), ending in Ti", "what_changes": "the number of atoms", "about": "These values are gathered from the members' own records, and the series may have further members that aren't given here. A pair of members is compared in the methods that have both. The methods disagree on it if two put it in opposite orders, each by more than any stated margin, and it's otherwise too close to tell if one is within that margin. Signs are counted likewise. A percentage is null where the mean size is within the margin. Agreement between methods doesn't show that they're right.", "quantities": [{"quantity": "binding of the last atom, against a lone adatom, in eV", "methods_and_checks": ["Slab DFT in our DFT code, on the lowest flat and heaped clusters that a search with learned potentials and DFT found. Each semilocal method relaxed those, and any hybrid's or VASP's values are single points. A positive binding is a gain. One that breaks or much stretches a bond of the slab counts as reacted, and is used only where no other was found, or where most clusters react. A cluster is heaped if an atom sits on top of others, or stands over 1.2 Å above one and clearly further from the slab, so an upright one counts. Any other is called flat, and can be tilted, puckered or even three-dimensional. Either may be a saddle. This method missed our own marks against measurements. In r²SCAN+rVV10, dimers' binding on metals had a median error of 47% (0.09 eV; always guessing the measured median gives 34%), too strong in 6 of 14, with the right sign in 10 of 11 changes over 0.1 eV. Lone atoms' binding, nearly all on metals, had a median error of 26% (0.53 eV; always guessing the measured median gives 15%), too strong in 21 of 26, with the right sign in 48 of 62 changes over 0.1 eV. Whether the flat cluster of six is the lower gave the observed wetting in 50 of 59 pairs, and wrongly said 'wets' in 9 and 'does not wet' in 0, while guessing that metals alone are wetted gets 50. No nitride, silica or passivated face was among these. The search can miss a form's lowest cluster, and the slab, its mesh or a sheet's cell can be too small. A search of twice the effort from another seed, on 25 random pairs whose surface mostly stays intact, ended over 0.1 eV lower for 8 of 129 structures and as much higher for 1 (by at most 1.2 eV, or 11% of that one's binding against free atoms). It found 6 forms that the first hadn't, and missed 3. With a denser mesh (and a metal one layer thicker) or a wider sheet, the binding per atom of 12 clusters of four against free atoms moved by at most 0.09 eV (2%). Heaped less flat moved by at most 0.11 eV (10% of its mean size), but for one case whose new search missed the lowest heap, by 2.0 eV."], "members": [{"member": "2 atoms", "note": "Its own record lists doubts.", "PBEsol": 0.07, "r²SCAN+rVV10": 0.01, "RPBE": 0.0}, {"member": "3 atoms", "note": "Its own record lists doubts.", "PBEsol": 0.13, "r²SCAN+rVV10": 0.06, "RPBE": 0.08}, {"member": "4 atoms", "note": "Its own record lists doubts.", "PBEsol": 0.1, "r²SCAN+rVV10": 0.03, "RPBE": 0.05}, {"member": "5 atoms", "note": "Its own record lists doubts.", "PBEsol": -0.28, "r²SCAN+rVV10": -0.39, "RPBE": -0.46}, {"member": "6 atoms", "note": "Its own record lists doubts.", "PBEsol": -0.08, "r²SCAN+rVV10": 0.04, "RPBE": -0.18}], "agreement": {"margin": 0.05, "all methods": {"on_each_member's_sign": {"agree": 2, "disagree": 0, "too_close_to_tell": 3}, "on_each_pair's_order": {"agree": 4, "disagree": 0, "too_close_to_tell": 6}}, "r²SCAN+rVV10 against PBEsol": {"on_each_member's_sign": {"agree": 2, "disagree": 0, "too_close_to_tell": 3}, "on_each_pair's_order": {"agree": 4, "disagree": 0, "too_close_to_tell": 6}, "mean_difference": -0.038, "mean_absolute_difference_as_percent_of_the_mean_size": 65.2, "mean_absolute_difference_in_changes_between_members_as_percent_of_their_mean_size": 47.0}, "RPBE against PBEsol": {"on_each_member's_sign": {"agree": 3, "disagree": 0, "too_close_to_tell": 2}, "on_each_pair's_order": {"agree": 8, "disagree": 0, "too_close_to_tell": 2}, "mean_difference": -0.09, "mean_absolute_difference_as_percent_of_the_mean_size": 68.2, "mean_absolute_difference_in_changes_between_members_as_percent_of_their_mean_size": 31.0}}}, {"quantity": "heaped less flat, for the whole cluster (positive if flat is lower), in eV", "methods_and_checks": ["Slab DFT in our DFT code, on the lowest flat and heaped clusters that a search with learned potentials and DFT found. Each semilocal method relaxed those, and any hybrid's or VASP's values are single points. A positive binding is a gain. One that breaks or much stretches a bond of the slab counts as reacted, and is used only where no other was found, or where most clusters react. A cluster is heaped if an atom sits on top of others, or stands over 1.2 Å above one and clearly further from the slab, so an upright one counts. Any other is called flat, and can be tilted, puckered or even three-dimensional. Either may be a saddle. This method missed our own marks against measurements. In r²SCAN+rVV10, dimers' binding on metals had a median error of 47% (0.09 eV; always guessing the measured median gives 34%), too strong in 6 of 14, with the right sign in 10 of 11 changes over 0.1 eV. Lone atoms' binding, nearly all on metals, had a median error of 26% (0.53 eV; always guessing the measured median gives 15%), too strong in 21 of 26, with the right sign in 48 of 62 changes over 0.1 eV. Whether the flat cluster of six is the lower gave the observed wetting in 50 of 59 pairs, and wrongly said 'wets' in 9 and 'does not wet' in 0, while guessing that metals alone are wetted gets 50. No nitride, silica or passivated face was among these. The search can miss a form's lowest cluster, and the slab, its mesh or a sheet's cell can be too small. A search of twice the effort from another seed, on 25 random pairs whose surface mostly stays intact, ended over 0.1 eV lower for 8 of 129 structures and as much higher for 1 (by at most 1.2 eV, or 11% of that one's binding against free atoms). It found 6 forms that the first hadn't, and missed 3. With a denser mesh (and a metal one layer thicker) or a wider sheet, the binding per atom of 12 clusters of four against free atoms moved by at most 0.09 eV (2%). Heaped less flat moved by at most 0.11 eV (10% of its mean size), but for one case whose new search missed the lowest heap, by 2.0 eV."], "members": [{"member": "5 atoms", "note": "Its own record lists doubts.", "PBEsol": 5.0, "r²SCAN+rVV10": 4.98, "RPBE": 4.49}, {"member": "6 atoms", "note": "Its own record lists doubts.", "PBEsol": 4.45, "r²SCAN+rVV10": 4.81, "RPBE": 4.17}], "agreement": {"margin": 0.05, "all methods": {"on_each_member's_sign": {"agree": 2, "disagree": 0}, "on_each_pair's_order": {"agree": 1, "disagree": 0}}, "r²SCAN+rVV10 against PBEsol": {"on_each_member's_sign": {"agree": 2, "disagree": 0}, "on_each_pair's_order": {"agree": 1, "disagree": 0}, "mean_difference": 0.17, "mean_absolute_difference_as_percent_of_the_mean_size": 4.0, "mean_absolute_difference_in_changes_between_members_as_percent_of_their_mean_size": 69.1}, "RPBE against PBEsol": {"on_each_member's_sign": {"agree": 2, "disagree": 0}, "on_each_pair's_order": {"agree": 1, "disagree": 0}, "mean_difference": -0.395, "mean_absolute_difference_as_percent_of_the_mean_size": 8.4, "mean_absolute_difference_in_changes_between_members_as_percent_of_their_mean_size": 41.8}}}]}